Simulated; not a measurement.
{"formula": "MgSnP14", "space_group": "Pnma", "property": "orbital make-up of the electronic states", "method": {"name": "r²SCAN, with Löwdin's projections of the states", "program": "our DFT code", "known_error": "In our tests on 61 crystals, our DFT code and VASP agreed within 0.05 eV on a centre and 1 point on a share nine times in ten, but another choice of orbitals often changes a share by 10 to 60% of itself, and typically moves a centre by 0.1 eV, or by 0.3 for an early metal's d and 0.7 for a metal's p."}, "notes": ["Our DFT code projects the states on free atoms' orbitals, made orthogonal by Löwdin's method, and our own script averages over energy, so counts and shares are approximate.", "A shell's centre is the mean energy of the middle 80% of its filled states, over all its element's atoms, and its marks are the means around their 10% and 90% points. Its count includes its share of the bonds, so a formally empty shell has one too.", "Energies are from the valence-band top, and states are counted down to −17 eV. A shell may have gaps between its marks, so its centre is a mean and needn't be a level. Weight in a distant band can pull a mark far out, and the centre too.", "The shares of the highest filled and the lowest empty state are means over any states that are degenerate with them. Those within 0.3 eV can differ, since a flatter band nearby can outweigh that state.", "The rest of the states lies in shells that aren't named, such as most elements' outer s, or in no orbital, as between the atoms. Most metals' empty p shells aren't projected on, so their neighbours' counts and shares take in part of that weight.", "These states are calculated without spin–orbit coupling, which would split Sn 5p.", "The remaining notes are on the crystal's structure and ground state.", "The gap in r²SCAN is typically 20 to 30% too narrow, by our tests."], "structure": {"cell": {"a": 13.212, "b": 9.82, "c": 11.087}, "sites": [["Mg", "4c", 0.1786, 0.25, 0.0055], ["Sn", "4c", 0.3327, 0.25, 0.3997], ["P", "4c", 0.0285, 0.25, 0.1624], ["P", "4c", 0.0905, 0.25, 0.6072], ["P", "4c", 0.3276, 0.25, 0.1573], ["P", "4c", 0.4512, 0.25, 0.7769], ["P", "8d", 0.0244, 0.5763, 0.1529], ["P", "8d", 0.0602, 0.0819, 0.2882], ["P", "8d", 0.0809, 0.5788, 0.5908], ["P", "8d", 0.1391, 0.0477, 0.8652], ["P", "8d", 0.1799, 0.0762, 0.6759]], "relaxed_in": "r²SCAN", "starting_structure": "a guess, made by putting other elements into another crystal's structure, and relaxing or resizing it with learned potentials"}, "values": {"filled_shells": {"Sn 5s": {"electrons_per_atom": 1.8, "centre_eV": -5.33, "lower_mark_eV": -9.0, "upper_mark_eV": -0.8}, "Sn 5p": {"electrons_per_atom": 2.0, "centre_eV": -2.71, "lower_mark_eV": -9.2, "upper_mark_eV": -0.3}, "P 3p": {"electrons_per_atom": 3.4, "centre_eV": -3.77, "lower_mark_eV": -9.7, "upper_mark_eV": -1.0}}, "shares_within_0.3_eV_of_the_valence_band_top_percent": {"P 3p": 72, "Sn 5p": 13, "Sn 5s": 9, "the rest": 7}, "shares_within_0.3_eV_of_the_conduction_band_bottom_percent": {"P 3p": 70, "Sn 5p": 5, "the rest": 26}, "shares_of_the_highest_filled_state_percent": {"P 3p": 76, "Sn 5p": 10, "Sn 5s": 9, "the rest": 6}, "shares_of_the_lowest_empty_state_percent": {"P 3p": 68, "Sn 5p": 6, "the rest": 26}}, "ground_state": {"method": "r²SCAN", "program": "our DFT code", "energy_above_hull_meV_per_atom": 6, "magnetic_order": "none"}, "run_times": {"this_property": ["Our DFT code, r²SCAN single point with density of states (64 atoms, 3×3×3 k-mesh, 150-point k-mesh for the density of states): 3.4 min on 16 vCPUs (AMD EPYC)."]}}